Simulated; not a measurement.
{"formula": "Nb2V3Ru", "space_group": "R-3m", "property": "orbital make-up of the electronic states", "method": {"name": "r²SCAN, with Löwdin's projections of the states", "program": "our DFT code", "known_error": "In our tests on 61 crystals, our DFT code and VASP agreed within 0.05 eV on a centre and 1 point on a share nine times in ten, but another choice of orbitals often changes a share by 10 to 60% of itself, and typically moves a centre by 0.1 eV, or by 0.3 for an early metal's d and 0.7 for a metal's p."}, "notes": ["Our DFT code projects the states on free atoms' orbitals, made orthogonal by Löwdin's method, and our own script averages over energy, so counts and shares are approximate.", "A shell's centre is the mean energy of the middle 80% of its filled states, over all its element's atoms, and its marks are the means around their 10% and 90% points. Its count includes its share of the bonds, so a formally empty shell has one too.", "Energies are from the Fermi level, and states are counted down to −12 eV, or −17 for Nb 4d and V 3d. A shell may have gaps between its marks, so its centre is a mean and needn't be a level. Weight in a distant band can pull a mark far out, and the centre too.", "Densities of states are of both spins, and are converged to about 5%, except beside narrow peaks and in dips. Those at the Fermi level are averaged over about 0.1 eV, so beside a steep edge they take in its tail.", "The rest of the states lies in shells that aren't named, such as most elements' outer s, or in no orbital, as between the atoms. Most metals' empty p shells aren't projected on, so their neighbours' counts and shares take in part of that weight."], "structure": {"cell": {"a": 5.077, "c": 12.23}, "sites": [["Nb", "6c", 0, 0, 0.3742], ["V", "9d", 0.5, 0, 0.5], ["Ru", "3a", 0, 0, 0]], "relaxed_in": "r²SCAN", "starting_structure": "a guess, made by putting other elements into another crystal's structure, and relaxing or resizing it with learned potentials"}, "values": {"filled_shells": {"Nb 4d": {"electrons_per_atom": 4.2, "centre_eV": -2.14, "lower_mark_eV": -4.1, "upper_mark_eV": -0.8}, "V 3d": {"electrons_per_atom": 3.9, "centre_eV": -1.87, "lower_mark_eV": -4.0, "upper_mark_eV": -0.6}, "Ru 4d": {"electrons_per_atom": 7.2, "centre_eV": -3.44, "lower_mark_eV": -4.5, "upper_mark_eV": -1.9}}, "states_at_the_fermi_level_per_eV_per_atom": 0.72, "mean_states_per_eV_per_atom_in_ranges_from_the_fermi_level": {"−1.5 to 0 eV": 0.99, "−0.3 to 0 eV": 0.54, "0 to 0.3 eV": 1.09, "0 to 1.5 eV": 1.12}, "shares_at_the_fermi_level_percent": {"V 3d": 57, "Nb 4d": 27, "Ru 4d": 9, "the rest": 7}, "states_at_the_fermi_level_per_eV_per_atom_of_its_element": {"Nb 4d": 0.59, "V 3d": 0.82, "Ru 4d": 0.41}}, "ground_state": {"method": "r²SCAN", "program": "our DFT code", "energy_above_hull_meV_per_atom": 0, "magnetic_order": "none"}, "notes_on_the_results": {"notes": ["Within 1.5 eV of the Fermi level the density of states, per eV and atom and averaged over about 0.1 eV, is highest (1.57) at −1.35 eV. It stays above half of that from −2.38 to −0.58 eV, which reaches beyond those 1.5 eV. Within 1.5 eV of the Fermi level it is lowest (0.43) at −0.40 eV."]}, "run_times": {"this_property": ["Our DFT code, r²SCAN single point with density of states (6 atoms, 9×9×9 k-mesh, 16×16×16 k-mesh for the density of states): 11 s on 16 vCPUs (AMD EPYC)."]}}